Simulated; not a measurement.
{"property": "segregation of a dopant, solute or vacancy to a planar fault", "host": "NiAl", "host_structure": "B2", "fault": "antiphase boundary on (1 1 0), with a shift of 1/2[1 -1 1]", "guest": "Ti on a site of Al", "series": ["Guests on sites of Al at the antiphase boundary on (1 1 0), with a shift of 1/2[1 -1 1] in B2 NiAl"], "definition": "A segregation energy is that of the cell with the guest at a site, less that with it at the reference, 11.2 Å from the fault's middle. A negative one means that the fault binds the guest. As the clean fault relaxed, its two sides moved 0.8 Å sideways from the ideal structure's.", "method": "r²SCAN, with plane waves and PAW, in a fixed periodic cell of 144 sites, in which the faults lie 24 Å apart and the guest 8.1 Å from its images. The learned potential PET-MAD, which knows no charge, relaxed 15 starts, with the guest or its neighbours pushed off each site. r²SCAN relaxed every atom, from each ideal site, keeping each start's symmetry. The plane waves faded out smoothly about a cutoff of 480 eV, with Gaussian smearing of 0.2 eV, and energies are taken to zero width. It was relaxed on 3×3×1 k-points, and its energy is on 9×8×2. The DFT code's search for lower electronic states ran on each final structure, on the coarser mesh, and included magnetic ones. PBEsol and RPBE repeated the main sites as single points on r²SCAN's structures, at 360 and 360 eV. The structures were scaled by 0.999 for PBEsol and 1.018 for RPBE, which brings the pure host to that functional's own volume. There is no spin–orbit coupling, and no vibration or temperature. Neighbours are listed out to 3.03 Å, or to 1.22 times the nearest one's distance if that is more.", "known_errors": "These segregation energies haven't been checked against measurements. Wider or longer cells, or denser k-meshes, moved the energies of ten substitutional solutes in nonmagnetic elemental metals by 0.005 eV (5%) on average, and at most by 0.02. Larger cells weren't tried in compounds. A search with three times the starts and no symmetry changed one of 13 cases drawn at random, none of them an interstitial, by over 0.01 eV. That was Ni in TiN, by 0.06, which can leave its site in several directions. A metal's expansion is an estimate, corrected by the finer mesh's stress and a guessed stiffness, and can differ by 0.05 Å from its relaxed structure's.", "segregation_energy_on_the_site_nearest_the_fault's_middle_eV": {"r2SCAN": -0.112, "PBEsol": -0.098, "RPBE": -0.091}, "agreement": "The methods agree on the sign. They span 0.021, or 21% of their mean size.", "sites": [{"height_ang": -1.08, "segregation_energy_eV": {"r2SCAN": -0.112, "PBEsol": -0.098, "RPBE": -0.091}, "r2SCAN": {"without_the_guest": {"neighbours_ang": "2 Ni at 2.449, 2 Ni at 2.477, 2 Ni at 2.484, 1 Ni at 2.497, 2 Al at 2.736, 2 Al at 2.827, 2 Al at 2.864", "bader_charge_e": 1.84}, "neighbours_ang": "1 Ni at 2.463, 2 Ni at 2.482, 2 Ni at 2.487, 2 Ni at 2.497, 2 Al at 2.719, 2 Al at 2.877, 1 Al at 2.890, 1 Al at 2.909", "move_off_the_site_ang": 0.08, "bader_charge_e": 1.34, "segregation_on_the_coarser_mesh_eV": -0.081}}, {"height_ang": -3.05, "segregation_energy_eV": {"r2SCAN": -0.109, "PBEsol": -0.105, "RPBE": -0.098}, "r2SCAN": {"without_the_guest": {"neighbours_ang": "2 Ni at 2.468, 6 Ni at 2.481, 2 Al at 2.827, 3 Al at 2.863, 1 Al at 2.890", "bader_charge_e": 1.96}, "neighbours_ang": "2 Ni at 2.463, 2 Ni at 2.485, 4 Ni at 2.490, 1 Al at 2.841, 1 Al at 2.853, 2 Al at 2.883, 1 Al at 2.889, 1 Al at 2.911", "move_off_the_site_ang": 0.02, "bader_charge_e": 1.4, "segregation_on_the_coarser_mesh_eV": -0.095}}, {"height_ang": -5.09, "segregation_energy_eV": {"r2SCAN": 0.035}, "r2SCAN": {"without_the_guest": {"neighbours_ang": "4 Ni at 2.478, 4 Ni at 2.482, 3 Al at 2.859, 2 Al at 2.864, 1 Al at 2.890", "bader_charge_e": 1.93}, "neighbours_ang": "3 Ni at 2.478, 1 Ni at 2.482, 4 Ni at 2.488, 2 Al at 2.878, 2 Al at 2.883, 1 Al at 2.887, 1 Al at 2.913", "move_off_the_site_ang": 0.01, "bader_charge_e": 1.4, "segregation_on_the_coarser_mesh_eV": 0.043}}, {"height_ang": -9.14, "segregation_energy_eV": {"r2SCAN": -0.021}, "r2SCAN": {"without_the_guest": {"neighbours_ang": "8 Ni at 2.479, 5 Al at 2.864, 1 Al at 2.869", "bader_charge_e": 1.94}, "neighbours_ang": "6 Ni at 2.482, 2 Ni at 2.486, 5 Al at 2.885, 1 Al at 2.891", "move_off_the_site_ang": 0.0, "bader_charge_e": 1.4, "segregation_on_the_coarser_mesh_eV": -0.016}}, {"height_ang": -11.16, "role": "the reference", "stands_at_eV": 0.0, "r2SCAN": {"without_the_guest": {"neighbours_ang": "8 Ni at 2.481, 6 Al at 2.864", "bader_charge_e": 1.94}, "neighbours_ang": "8 Ni at 2.485, 6 Al at 2.885", "move_off_the_site_ang": 0.0, "bader_charge_e": 1.4}}], "relaxation_volume_at_the_reference_from_the_cell's_pressure_r2SCAN_ang3": 3.5, "clean_fault_r2SCAN": {"energy_mJ_per_m2": 550, "expansion_along_the_normal_ang": 0.09, "volume_for_each_site_ang3": 11.79}, "perfect_crystal_r2SCAN": {"space_group": "Pm-3m (221)", "unstrained_cell_to_which_the_indices_refer": {"a_ang": 2.864, "b_ang": 2.864, "c_ang": 2.864, "alpha": 90.0, "beta": 90.0, "gamma": 90.0}, "bulk_modulus_at_fixed_shape_and_sites_GPa": 176}, "structures_r2SCAN": {"about": "The atoms are those nearest the guest, in Å from it, with z along the fault's normal.", "cell_ang": [[0.0, 8.1, 0.0], [-8.592, 0.0, 0.0], [-1.432, -2.842, 24.389]], "at_a_height_of_-1.08_ang": ["Ti 0.000 0.000 0.000", "Ni -0.002 1.272 2.109", "Ni -1.446 -2.015 -0.044", "Ni 1.446 -2.017 -0.045", "Ni 1.424 2.037 -0.044", "Ni -1.428 2.038 -0.044", "Ni -1.410 0.019 -2.060", "Ni 1.409 0.017 -2.062", "Al -1.465 -0.784 2.152", "Al 1.464 -0.785 2.152", "Al 2.874 0.009 -0.082", "Al -2.877 0.009 -0.082", "Al -0.001 -2.021 -2.065", "Al -0.001 2.050 -2.064", "Ni -0.001 -2.760 2.056", "Ni 2.845 1.264 2.063", "Ni -2.848 1.265 2.063", "Al -0.001 -4.027 -0.097", "Al 2.863 -2.005 -2.057", "Al -2.865 -2.004 -2.058", "Al 2.860 2.032 -2.059", "Al -2.863 2.031 -2.058", "Al -0.001 0.029 -4.094", "Al -1.426 3.294 2.118", "Al 1.425 3.295 2.118", "Ni 0.000 -0.768 4.121", "Al 1.440 1.255 4.102", "Al -1.441 1.254 4.103", "Ni 2.882 -2.803 2.085", "Ni -2.882 -2.802 2.086"], "at_the_reference": ["Ti 0.000 0.000 0.000", "Ni -1.431 -2.030 0.003", "Ni 1.431 2.030 0.001", "Ni 1.431 -0.004 2.031", "Ni 1.431 -2.031 0.002", "Ni -1.432 2.030 0.002", "Ni -1.432 -0.003 2.031", "Ni -1.430 0.000 -2.032", "Ni 1.430 -0.001 -2.033", "Al 0.000 2.036 2.043", "Al 2.884 -0.001 0.000", "Al -2.884 -0.001 -0.001", "Al 0.000 2.038 -2.044", "Al 0.000 -2.038 -2.043", "Al 0.000 -2.040 2.043", "Al 2.863 2.017 2.025", "Al -2.864 2.018 2.025", "Al 2.863 2.019 -2.027", "Al 2.863 -2.022 2.025", "Al 2.864 -2.020 -2.026", "Al -2.864 2.019 -2.026", "Al -2.864 -2.019 -2.026", "Al 0.000 4.049 0.000", "Al -2.863 -2.022 2.026", "Al 0.000 0.000 -4.051", "Al -0.001 0.004 4.055"]}, "run_times": ["r²SCAN relaxation of the perfect crystal, in the DFT code (2 atoms): 16 s on 8 vCPUs (AMD EPYC).", "a search of a boundary's structures on the learned potential PET-MAD (24 atoms): 40 s on 16 vCPUs (AMD EPYC).", "r²SCAN relaxation of a fault, with single points of it and of the perfect crystal, in the DFT code (24 atoms): 543 s on 16 vCPUs (AMD EPYC).", "a search of a guest's sites and forms on the learned potential PET-MAD (144 atoms): 59 s on 16 vCPUs (AMD EPYC).", "r²SCAN runs of the wide cell without a guest, in the DFT code, 2 runs (144 atoms): 403 to 497 s each on 16 vCPUs (AMD EPYC).", "r²SCAN relaxation and single point of a guest at one site, in the DFT code, 5 runs (144 atoms): 872 to 1,113 s each on 32 vCPUs (AMD EPYC, Intel Xeon).", "PBEsol search for the perfect crystal's volume, in the DFT code (2 atoms): 5 s on 8 vCPUs (AMD EPYC).", "PBEsol single points on r²SCAN's structures, in the DFT code, 3 runs (144 atoms): 651 to 736 s each on 16 vCPUs (AMD EPYC).", "RPBE search for the perfect crystal's volume, in the DFT code (2 atoms): 7 s on 8 vCPUs (AMD EPYC).", "RPBE single points on r²SCAN's structures, in the DFT code, 3 runs (144 atoms): 644 to 719 s each on 16 vCPUs (AMD EPYC)."]}